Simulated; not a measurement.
{"series": "Wet etching by OH⁻, with 3 further water molecules: M(OH)–M′ in a ten-atom cage, as on a (111) face", "what_changes": "the elements", "about": "These values are gathered from the members' own records, and the series may have further members that aren't given here. A pair of members is compared in the methods that have both. The methods disagree on it if two put it in opposite orders, each by more than any stated margin, and it's otherwise too close to tell if one is within that margin. Signs are counted likewise. A percentage is null where the mean size is within the margin. Agreement between methods doesn't show that they're right.", "quantities": [{"quantity": "the free-energy barrier at 25 °C, in kJ/mol, as the largest rise from the separate reactants, their complex or an intermediate", "methods_and_checks": ["Each cluster is a free molecule, whose name gives the bond that breaks after a dash, or as atoms 1 and 2 of its SMILES, and one step's rate isn't a film's etch rate. The functionals' values are def2-TZVPD single points by PySCF 2.15.1, in SMD water unless another continuum is named, on B3LYP-D4's structures, which a learned potential proposed, and with B3LYP-D4's vibrations. Any CCSD(T) is Psi4 1.11's DLPNO, with MP2's correction to the basis limit and ωB97M-V's solvation. The separate reactants are the cluster alone, and the etchant with its waters, each at 1 mol/L but for water, which is pure. Every method's barrier is along the path whose top is the lowest found by ωB97M-V, though it may start from a minimum beside that path, and every method's highest free energy is on that same path, which needn't be the lowest by the other methods. These calculations missed their check against measurements. ωB97M-V's barriers are 13 kJ/mol (17%) off on average for molecules in water, and order 49 of 53 clearly different pairs rightly, but its differences are about as far off as the measured ones are large. Against films' etch rates it's 27 kJ/mol (30%) off for Si, Ge and their compounds, and 44 (54%) too low for metals' oxides. It orders only 24 of 35 clear pairs of films rightly, and wrongly makes nitride faster than silica in dilute HF, and Ge slower than Si in H₂O₂.", "Water's own path also runs in such a bath, so a barrier above water's doesn't mean that this etchant slows the step."], "members": [{"member": "Si(OH)–Si at a corner of a ten-atom cage cut from silicon and capped with H, as on a (111) face", "note": "Associative.", "ωB97M-V": 57.6, "PBE0-D3(BJ)": 64.9, "r²SCAN-D4": 62.7, "LC-ωPBE-D3(BJ)": 63.1, "ωB97M-V in C-PCM": 57.6}, {"member": "Si(OH)–Ge at a corner of a ten-atom cage cut from silicon and capped with H, as on a (111) face, with Si elsewhere", "note": "Direct.", "ωB97M-V": 59.5, "PBE0-D3(BJ)": 68.3, "r²SCAN-D4": 64.0, "LC-ωPBE-D3(BJ)": 65.2, "ωB97M-V in C-PCM": 55.4}, {"member": "Ge(OH)–Si at a corner of a ten-atom cage cut from silicon and capped with H, as on a (111) face, with Si elsewhere", "note": "Associative.", "ωB97M-V": 97.1, "PBE0-D3(BJ)": 95.9, "r²SCAN-D4": 82.8, "LC-ωPBE-D3(BJ)": 112.4, "ωB97M-V in C-PCM": 92.2}, {"member": "Ge(OH)–Ge at a corner of a ten-atom cage cut from germanium and capped with H, as on a (111) face", "note": "Direct. Its record lists a doubt.", "ωB97M-V": 93.8, "PBE0-D3(BJ)": 92.5, "r²SCAN-D4": 76.2, "LC-ωPBE-D3(BJ)": 106.0, "ωB97M-V in C-PCM": 80.5}], "agreement": {"margin": 4.0, "all methods": {"on_each_member's_sign": {"agree": 4, "disagree": 0}, "on_each_pair's_order": {"agree": 4, "disagree": 0, "too_close_to_tell": 2}}, "PBE0-D3(BJ) against ωB97M-V": {"on_each_member's_sign": {"agree": 4, "disagree": 0}, "on_each_pair's_order": {"agree": 4, "disagree": 0, "too_close_to_tell": 2}, "mean_difference": 3.4, "mean_absolute_difference_as_percent_of_the_mean_size": 6.0, "mean_absolute_difference_in_changes_between_members_as_percent_of_their_mean_size": 25.4}, "r²SCAN-D4 against ωB97M-V": {"on_each_member's_sign": {"agree": 4, "disagree": 0}, "on_each_pair's_order": {"agree": 4, "disagree": 0, "too_close_to_tell": 2}, "mean_difference": -5.57, "mean_absolute_difference_as_percent_of_the_mean_size": 13.5, "mean_absolute_difference_in_changes_between_members_as_percent_of_their_mean_size": 56.9}, "LC-ωPBE-D3(BJ) against ωB97M-V": {"on_each_member's_sign": {"agree": 4, "disagree": 0}, "on_each_pair's_order": {"agree": 4, "disagree": 0, "too_close_to_tell": 2}, "mean_difference": 9.68, "mean_absolute_difference_as_percent_of_the_mean_size": 12.6, "mean_absolute_difference_in_changes_between_members_as_percent_of_their_mean_size": 23.5}, "ωB97M-V in C-PCM against ωB97M-V": {"on_each_member's_sign": {"agree": 4, "disagree": 0}, "on_each_pair's_order": {"agree": 4, "disagree": 0, "too_close_to_tell": 2}, "mean_difference": -5.57, "mean_absolute_difference_as_percent_of_the_mean_size": 7.2, "mean_absolute_difference_in_changes_between_members_as_percent_of_their_mean_size": 26.6}}}, {"quantity": "the path's highest free energy above the separate reactants at 25 °C, in kJ/mol", "methods_and_checks": ["Each cluster is a free molecule, whose name gives the bond that breaks after a dash, or as atoms 1 and 2 of its SMILES, and one step's rate isn't a film's etch rate. The functionals' values are def2-TZVPD single points by PySCF 2.15.1, in SMD water unless another continuum is named, on B3LYP-D4's structures, which a learned potential proposed, and with B3LYP-D4's vibrations. Any CCSD(T) is Psi4 1.11's DLPNO, with MP2's correction to the basis limit and ωB97M-V's solvation. The separate reactants are the cluster alone, and the etchant with its waters, each at 1 mol/L but for water, which is pure. Every method's barrier is along the path whose top is the lowest found by ωB97M-V, though it may start from a minimum beside that path, and every method's highest free energy is on that same path, which needn't be the lowest by the other methods. These calculations missed their check against measurements. ωB97M-V's barriers are 13 kJ/mol (17%) off on average for molecules in water, and order 49 of 53 clearly different pairs rightly, but its differences are about as far off as the measured ones are large. Against films' etch rates it's 27 kJ/mol (30%) off for Si, Ge and their compounds, and 44 (54%) too low for metals' oxides. It orders only 24 of 35 clear pairs of films rightly, and wrongly makes nitride faster than silica in dilute HF, and Ge slower than Si in H₂O₂.", "Water's own path also runs in such a bath, so a barrier above water's doesn't mean that this etchant slows the step."], "members": [{"member": "Si(OH)–Si at a corner of a ten-atom cage cut from silicon and capped with H, as on a (111) face", "ωB97M-V": 39.6, "PBE0-D3(BJ)": 44.4, "r²SCAN-D4": 38.9, "LC-ωPBE-D3(BJ)": 48.4, "ωB97M-V in C-PCM": 36.9}, {"member": "Si(OH)–Ge at a corner of a ten-atom cage cut from silicon and capped with H, as on a (111) face, with Si elsewhere", "ωB97M-V": 41.4, "PBE0-D3(BJ)": 48.0, "r²SCAN-D4": 40.3, "LC-ωPBE-D3(BJ)": 51.5, "ωB97M-V in C-PCM": 35.3}, {"member": "Ge(OH)–Si at a corner of a ten-atom cage cut from silicon and capped with H, as on a (111) face, with Si elsewhere", "ωB97M-V": 97.1, "PBE0-D3(BJ)": 95.9, "r²SCAN-D4": 80.7, "LC-ωPBE-D3(BJ)": 112.4, "ωB97M-V in C-PCM": 92.2}, {"member": "Ge(OH)–Ge at a corner of a ten-atom cage cut from germanium and capped with H, as on a (111) face", "ωB97M-V": 93.8, "PBE0-D3(BJ)": 92.5, "r²SCAN-D4": 76.2, "LC-ωPBE-D3(BJ)": 106.0, "ωB97M-V in C-PCM": 80.5}], "agreement": {"margin": 4.0, "all methods": {"on_each_member's_sign": {"agree": 4, "disagree": 0}, "on_each_pair's_order": {"agree": 4, "disagree": 0, "too_close_to_tell": 2}}, "PBE0-D3(BJ) against ωB97M-V": {"on_each_member's_sign": {"agree": 4, "disagree": 0}, "on_each_pair's_order": {"agree": 4, "disagree": 0, "too_close_to_tell": 2}, "mean_difference": 2.23, "mean_absolute_difference_as_percent_of_the_mean_size": 5.1, "mean_absolute_difference_in_changes_between_members_as_percent_of_their_mean_size": 13.2}, "r²SCAN-D4 against ωB97M-V": {"on_each_member's_sign": {"agree": 4, "disagree": 0}, "on_each_pair's_order": {"agree": 4, "disagree": 0, "too_close_to_tell": 2}, "mean_difference": -8.95, "mean_absolute_difference_as_percent_of_the_mean_size": 13.2, "mean_absolute_difference_in_changes_between_members_as_percent_of_their_mean_size": 29.3}, "LC-ωPBE-D3(BJ) against ωB97M-V": {"on_each_member's_sign": {"agree": 4, "disagree": 0}, "on_each_pair's_order": {"agree": 4, "disagree": 0, "too_close_to_tell": 2}, "mean_difference": 11.6, "mean_absolute_difference_as_percent_of_the_mean_size": 17.1, "mean_absolute_difference_in_changes_between_members_as_percent_of_their_mean_size": 9.6}, "ωB97M-V in C-PCM against ωB97M-V": {"on_each_member's_sign": {"agree": 4, "disagree": 0}, "on_each_pair's_order": {"agree": 4, "disagree": 0, "too_close_to_tell": 2}, "mean_difference": -6.75, "mean_absolute_difference_as_percent_of_the_mean_size": 9.9, "mean_absolute_difference_in_changes_between_members_as_percent_of_their_mean_size": 14.7}}}]}